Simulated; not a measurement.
{"formula": "CsGd(SeO4)2", "space_group": "P-3", "property": "effective masses", "method": {"name": "r²SCAN without spin–orbit coupling or phonons, as the bare bands' conductivity masses, averaged over each edge's carriers at 300 K", "program": "The DFT code and BoltzTraP2 26.3.1", "known_error": "We have no test on magnets or on bands as narrow as its holes', whose masses depend strongly on the functional, and whose real carriers often hop as small polarons."}, "notes": ["A carrier's mass is the harmonic mean over directions.", "The distance to the next band is the least at one k-point, among the states within 0.1 eV of the edge.", "A density-of-states mass is that of one band with both spins which would hold as many carriers.", "Spin–orbit coupling on its heavy atoms can change the masses markedly.", "The moments are held in their order, which a real crystal may have lost at 300 K. Another order, even of nearly the same energy, can halve or double a heavy mass.", "The remaining notes are on the crystal's structure and ground state.", "The gap in r²SCAN is typically 20 to 30% too narrow, by our tests.", "r²SCAN can choose the wrong magnetic order, or give one to a crystal that really has none."], "caution": "Some of these results are doubtful; see the notes after them.", "values": {"electron_mass_mₑ": 2.2, "electron_masses_by_direction_mₑ": {"in the ab plane": 2.1, "along c": 2.6}, "electron_density_of_states_mass_mₑ": 0.92, "effective_density_of_conduction_states_at_300_K_per_cm3": 2.2e+19, "conduction_bottom_at": "Γ", "distance_to_the_next_conduction_band_of_its_spin_eV": 0.07, "distance_to_the_conduction_bottom_of_the_other_spin_eV": 0.09, "hole_mass_mₑ": 9.4, "hole_masses_by_direction_mₑ": {"in the ab plane": 9.0, "along c": 10}, "hole_density_of_states_mass_mₑ": 16, "effective_density_of_valence_states_at_300_K_per_cm3": 1.5e+21, "valence_top_at": "Γ", "distance_to_the_next_valence_band_of_its_spin_eV": 0.0, "distance_to_the_valence_top_of_the_other_spin_eV": 0.0}, "structure": {"cell": {"a": 5.493, "c": 8.968}, "sites": [["Cs", "1a", 0, 0, 0], ["Gd", "1b", 0, 0, 0.5], ["Se", "2d", "1/3", "2/3", 0.279], ["O", "2d", "1/3", "2/3", 0.0988], ["O", "6g", 0.0835, 0.3618, 0.3438]], "relaxed_in": "r²SCAN", "starting_structure": "a guess, made by putting other elements into another crystal's structure, and relaxing or resizing it with learned potentials"}, "ground_state": {"method": "r²SCAN", "program": "dft", "energy_above_hull_meV_per_atom": 0, "magnetic_order": "ferromagnetic", "kind_of_order_is_decided_in_this_method": false}, "notes_on_the_results": {"notes": ["Two bands of one spin meet at the valence top, to within 5 meV.", "The conduction bottom may be gadolinium's empty 4f level, as it chiefly was in 13 of the 29 crystals with Gd and a gap over 4 eV whose edges we analysed. The electrons' masses then depend strongly on where that level falls, and in one repeat a second code's was nearly three times as heavy.", "The remaining notes are on the crystal's structure and ground state.", "The magnetic order is undecided, since the lowest states are too close to rank with confidence."]}, "run_times": {"this_property": ["r²SCAN single point with band energies, 5 runs (12 atoms, 192 k-points, spin-polarised): from 13 s (bands at 149 k-points) to 47 s (bands at 320 k-points) on 16 vCPUs, summing to 2.4 min.", "BoltzTraP2, band interpolation and Boltzmann transport (12 atoms, 20 bands, 457 irreducible k-points): 16 s on 4 vCPUs (AMD EPYC).", "Together these used 39 vCPU-minutes."]}}